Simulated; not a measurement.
{"property": "local vibrational modes of a defect", "host": "quartz-type GeO₂", "formula": "GeO2", "defect": "a vacancy of Ge paired with an interstitial H", "symbol": "v_Ge–H_i", "charge": "-3", "space_group_of_the_host": "P3_121", "series": ["Local modes of an interstitial H paired with another defect, in quartz-type GeO₂", "Local modes of v_Ge–H_i in quartz-type GeO₂, by charge", "Local modes of v_Ge–H_i(-3) across hosts"], "method": "Every value is calculated by DFT, and not measured, in the plane-wave PAW program VASP 6.6.1, and is in the meta-GGA r²SCAN unless it's under another method's name. The cell has 126 sites, on the lattice of r²SCAN in our DFT code, with one mean-value k-point, a cutoff of 500 eV and the PAW files Ge_d, H_GW and O_GW_new. Its charge has a uniform background, and its forces no correction for that. Each run began with a rough one in PBEsol, from neutral atoms, whose mismatch in charge can set off a BRMIX warning there. The form and spin that it starts from were the lowest at this charge in HSE06, in a search of many sites, shapes and spins in our DFT code, on an earlier build, in which this charge is stable for some Fermi levels. That leaves out states whose carrier spreads into the host's bands. Such a search misses a lower form in about 4% of cases. r²SCAN relaxed that start, and moved the light atom (H#1) by ±0.02 Å along three axes. The other force constants began as the perfect supercell's in r²SCAN, with guessed springs for new bonds. Those that a local mode needs were then calculated, by further moves along it, until at least 95% of it lay along calculated moves. That analysis is by our own code. To compare methods, r²SCAN, the screened hybrid HSE06 and the GGAs PBEsol and RPBE were each set to relax the defect in a cell of 72 sites with one k-point, and to move it there along the highest of those modes, up to three (only the highest of a degenerate set), allowing for a small change in their shape. All keep that one lattice. Each method's own would change its values. A stretch's anharmonic levels solve Schrödinger's equation on r²SCAN's curve along that mode alone. That leaves out its coupling to bends, rotation and the neighbours' own motion, which matters most for H between two atoms or in a strong hydrogen bond. There is no dispersion term, spin–orbit coupling, temperature or zero-point expansion of the lattice.", "lab_check": "For modes of H, r²SCAN passed a check against 43 measured lines, mostly stretches, in Si, Ge, III–V and II–VI compounds and oxides. Taking the anharmonic fundamental where one is given, it was 3.3% off on average and 12% at worst, and its changes between defects in one host were 15% off, with the right sign in all 61 that were over 3%. Ten of those stretches have only a harmonic value, which was 5% too high on average. With the same anharmonic shifts, HSE06 was about 4% off (mostly too high), PBEsol 6% (mostly too low) and RPBE 3%. Over both H and heavier atoms, 45 isotope shifts were 4.6% off. Most of the measured lines were read in abstracts, reviews and tables, and no mode in a gap of the host's bands was among them.", "known_error": "Most defects' modes in such crystals differ by under 3% between this cell and a smaller one. But among those for which the smaller was given up, as here, they differed by up to 15%, and no cell larger than this one was tried. Harder PAW files at 950 eV changed 115 defects' modes by 0.5% on average and 7% at most. Moving every atom changed three defects' by at most 0.2%. A mode near a band's edge can count as local in one cell and not in another, and one can be missed if it's weakly localised, above all in a gap, or if it lies mostly on a displaced neighbour. Under 1,000 cm⁻¹ HSE06's values, which come from its forces, are now and then rough. ", "definitions": "A local mode here lies outside the perfect crystal's phonon bands (over 1% above their top, or in a gap and 2.5% clear of them), and has at least 30% of its kinetic energy on the light atoms and their neighbours. The defect's other atoms may have modes of their own, which are given apart, and only where they were calculated and lie over 2% above the bands. The point group is that of the atoms within about 3 Å of the defect, to 0.05 Å. Modes that it makes degenerate are given as one, at their mean, since the cell's shape and its k-points can split them, and can lower the point group too. Wavenumbers are harmonic unless they're called anharmonic, and are for each element's commonest isotope. Whether a mode shows in infrared absorption or Raman scattering isn't calculated. A light atom's force constants and own wavenumbers are with every other atom held, along its three principal axes, and aren't lines of a spectrum. Its quartiles are those of the wavenumbers among which its kinetic energy along that axis is shared once all atoms move. Inside the host's bands these are rough, since they rest mostly on the perfect crystal's force constants, and are no sharp lines. A small v is a vacancy.", "notes": ["The perfect host's force constants were calculated with the PAW file Ge_d_GW in place of Ge_d.", "A smaller cell, of 72 sites, was tried first and given up. A light atom's bond came out 0.6% off the search's.", "PBEsol has no value for a mode that may mix strongly with others in that method, or that it found unstable."], "structure_in_r²SCAN": {"shape": "One O lies between the sites, with 2 Ge at 1.74 to 1.92 Å. One O lies between the sites, with 2 Ge at 1.74 to 1.92 Å. One H lies between the sites, with 1 O at 1.05 Å. A 2-fold site of O is empty, 1.15 Å from the O, 3.85 Å from the O and 2.51 Å from the H. A 4-fold site of Ge is empty, 2.82 Å from the O, 2.88 Å from the O and 1.08 Å from the H. A 2-fold site of O is empty, 3.79 Å from the O, 1.21 Å from the O and 2.53 Å from the H.", "point_group": "C1", "atoms_Å": {"H#1": "0.000 0.000 0.000", "O#2": "0.131 -0.069 1.040", "O#3": "3.223 1.107 -0.592", "O#4": "-2.632 4.487 1.574", "O#5": "-0.868 3.500 0.155", "O#6": "-0.235 0.118 -1.474", "Ge#7": "1.191 -1.309 1.564"}, "largest_force_left_eV/Å": 0.005}, "electrons_in_r²SCAN": {"net_spin_μB": 0, "least_gap_within_one_spin_at_the_k_point_eV": 3.01, "energies_of_other_net_spins_above_it_unrelaxed_with_72_sites_and_one_k_point_eV": {"2 μB": 3.86}}, "top_of_the_host's_phonon_bands_in_r²SCAN": "985 cm⁻¹, from the force constants of a perfect cell of 126 sites. Those lack the long-range field of the longest longitudinal optical waves, which may lie higher, or in a gap. Without that field a gap among the optical bands can also close, and a mode in it then isn't listed.", "local_modes": [{"r²SCAN_wavenumber_cm⁻¹": 2237, "degeneracy": 1, "lies": "127% above the host's phonon bands", "motion": "It mainly stretches O#2–H#1.", "shares_of_its_kinetic_energy": {"H#1": 0.91, "O#2": 0.09}, "moves_for_a_longest_of_1": {"H#1": "-0.08 0.06 -0.99", "O#2": "0.01 0.00 0.08"}, "changes_of_bonds_with_those_moves": {"H#1–O#2": 1.08}, "direction_of_H#1's_move": "6° from the c axis", "isotopes_in_r²SCAN": [{"change": "D in place of H at H#1", "wavenumber_cm⁻¹": 1658, "shift_cm⁻¹": -578.8, "ratio_of_H's_to_D's": 1.349}, {"change": "¹⁸O in place of ¹⁶O at O#2", "wavenumber_cm⁻¹": 2226, "shift_cm⁻¹": -10.6}], "anharmonic_in_r²SCAN": {"fundamental_cm⁻¹": "not given, as the stretch pulls on the neighbours too hard for one coordinate to describe it, which makes its harmonic value rough too", "change_in_O#2–H#1_in_Å_and_energy_in_eV": ["-0.319 2.961", "-0.159 0.406", "0.000 0.000", "0.159 0.113", "0.319 0.207", "0.478 0.242", "0.638 0.590", "0.797 2.291"]}, "by_method_with_72_sites_and_one_k_point_cm⁻¹": {"r²SCAN": 2212, "HSE06": 2274, "PBEsol": 1484, "RPBE": 2062}, "methods'_range_as_%_of_their_mean": 39.3}, {"r²SCAN_wavenumber_cm⁻¹": 1298, "degeneracy": 1, "lies": "32% above the host's phonon bands", "motion": "H#1 moves across its bond to O#2: a bend, or wag.", "shares_of_its_kinetic_energy": {"H#1": 0.96, "O#2": 0.03}, "moves_for_a_longest_of_1": {"H#1": "-0.72 0.69 0.08"}, "direction_of_H#1's_move": "85° from the c axis", "isotopes_in_r²SCAN": [{"change": "D in place of H at H#1", "no_value": "It then mixes with other modes, or no longer counts as local."}, {"change": "¹⁸O in place of ¹⁶O at O#2", "wavenumber_cm⁻¹": 1296, "shift_cm⁻¹": -1.9}], "by_method_with_72_sites_and_one_k_point_cm⁻¹": {"r²SCAN": 1292, "HSE06": 1316, "PBEsol": 1279, "RPBE": 1294}, "methods'_range_as_%_of_their_mean": 2.8}, {"r²SCAN_wavenumber_cm⁻¹": 800, "degeneracy": 1, "lies": "in the gap between the host's phonon bands, from 613 to 855 cm⁻¹", "motion": "It's mostly a motion of other atoms, with under a tenth of its kinetic energy on H#1.", "shares_of_its_kinetic_energy": {"O#2": 0.69, "Ge#7": 0.15, "O#6": 0.07}, "moves_for_a_longest_of_1": {"H#1": "0.33 -0.25 0.42", "O#2": "0.60 -0.70 0.39", "O#3": "0.00 0.02 0.05", "O#4": "-0.04 0.04 0.01", "O#6": "0.32 -0.06 0.03", "Ge#7": "-0.13 0.16 -0.07"}, "isotopes_in_r²SCAN": [{"change": "¹⁸O in place of ¹⁶O at O#2", "wavenumber_cm⁻¹": 766, "shift_cm⁻¹": -33.4}], "by_method_with_72_sites_and_one_k_point_cm⁻¹": {"r²SCAN": 803, "HSE06": 817, "RPBE": 760}, "methods'_range_as_%_of_their_mean": 7.2}], "light_atoms_in_r²SCAN": [{"atom": "H#1", "neighbours_Å": {"O#2": 1.05}, "nearest_N_O_or_F_that_it_faces": "O#6, at 1.50 Å from it and 2.55 Å from O#2, with an angle of 178° at the H", "principal_axes": [{"axis": "0.09 -0.07 0.99", "force_constant_eV/Å²": 16.9, "own_wavenumber_cm⁻¹": 2134, "quartiles_cm⁻¹": [2240, 2240, 2240]}, {"axis": "-0.72 0.69 0.11", "force_constant_eV/Å²": 6.04, "own_wavenumber_cm⁻¹": 1276, "quartiles_cm⁻¹": [1300, 1300, 1300]}, {"axis": "0.69 0.73 -0.01", "force_constant_eV/Å²": 3.5, "own_wavenumber_cm⁻¹": 972, "quartiles_cm⁻¹": [990, 990, 990]}], "harmonic_zero_point_energy_saved_by_D_meV": 77}], "bonds_by_method_with_72_sites_and_one_k_point_Å": {"H#1–O#2": {"r²SCAN": 1.051, "HSE06": 1.045, "PBEsol": 1.123, "RPBE": 1.065}, "H#1···O#6": {"r²SCAN": 1.482, "HSE06": 1.475, "PBEsol": 1.339, "RPBE": 1.464}}, "host_crystal": {"primitive_cell_Å": ["4.9873 0.0000 0.0000", "-2.4936 4.3191 0.0000", "0.0000 0.0000 5.6746"], "supercell_matrices": {"126 sites": [[0, 1, -2], [2, -1, 0], [-3, -2, 0]], "72 sites": [[-1, -2, -1], [1, 2, -1], [2, 0, 1]]}}, "run_times": ["r²SCAN relaxation, force constants and local modes, in VASP, in the small cell (72 atoms): 7,462 s on 16 vCPUs (AMD EPYC).", "r²SCAN relaxation, force constants and local modes, in VASP, in the main cell (126 atoms): 13,678 s on 16 vCPUs (Intel Xeon).", "r²SCAN relaxation and displacements, in VASP, in the small cell (72 atoms): 2,337 s on 16 vCPUs (Intel Xeon).", "HSE06 relaxation and displacements, in VASP, in the small cell (72 atoms): 6,359 s on 32 vCPUs (AMD EPYC).", "PBEsol relaxation and displacements, in VASP, in the small cell (72 atoms): 1,138 s on 16 vCPUs (Intel Xeon).", "RPBE relaxation and displacements, in VASP, in the small cell (72 atoms): 1,086 s on 16 vCPUs (AMD EPYC).", "r²SCAN single point at another spin, in VASP, in the small cell (72 atoms): 902 s on 16 vCPUs (AMD EPYC)."]}